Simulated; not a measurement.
{"property": "nucleation of a metal on a surface: a small cluster, flat against heaped", "metal": "Pt", "atoms": 6, "substrate": "bare TiC(100)", "series": ["Pt clusters on bare TiC(100), by the number of atoms", "Clusters of 6 atoms on bare TiC(100), by the metal", "Clusters of 6 Pt atoms, by the substrate"], "slab": "The slab was cut from the bulk crystal, with 4 atomic layers. The lowest 2 are held at the bulk's places. Its cell has 104 atoms. ", "method": "Plane-wave PAW DFT, with a dipole correction, a 3×3 k-mesh and 0.15 eV of Gaussian smearing, from which the energies are extrapolated to none. r²SCAN+rVV10 (cutoff 570 eV) chose the structures. RPBE (420 eV) and PBEsol (420 eV) relaxed those again wherever they give a value, with no wider search. All are on r²SCAN+rVV10's lattice. In the DFT code each final energy had a search for lower electronic states with collinear spins, which doesn't try every magnetic order. There is no spin–orbit, zero-point or thermal term, and no vibrations were calculated. The free atom is in each method's lowest state, which needn't be the real atom's.", "search": "The learned potentials PET-MAD-S v1.6.0 and PET-OMat-S v1.0.0 (with D3) and a third one relaxed 490 random, grown and altered starts, and any that split or came within 4.3 Å of its periodic image was dropped. r²SCAN+rVV10 at 450 eV on a 2×2 k-mesh shifted off Γ began to relax 24 of their low structures, and went on with 2, of which 2 had the full settings. A potential also chose some of the relaxations' steps, but every structure here ends on DFT's own forces (at most 0.06 eV/Å, or 0.08 in the other relaxed methods).", "definitions": "A cluster is heaped if an atom sits on top of others, or stands over 1.2 Å above one and clearly further from the slab, so an upright one counts. Any other is called flat, and can be tilted, puckered or even three-dimensional. Either may be a saddle. One under which a bond of the slab has parted counts apart, as reacted. Reactions, alloying and defects weren't searched for. But for their difference, the energies are of the lower of flat and heaped, and a positive binding is a gain.", "known_errors": "This method missed our own marks against measurements. In r²SCAN+rVV10, dimers' binding on metals had a median error of 47% (0.09 eV; always guessing the measured median gives 34%), too strong in 6 of 14, with the right sign in 10 of 11 changes over 0.1 eV. Lone atoms' binding, nearly all on metals, had a median error of 26% (0.53 eV; always guessing the measured median gives 15%), too strong in 21 of 26, with the right sign in 48 of 62 changes over 0.1 eV. Whether the flat cluster of six is the lower gave the observed wetting in 50 of 59 pairs, and wrongly said 'wets' in 9 and 'does not wet' in 0, while guessing that metals alone are wetted gets 50. No nitride, silica or passivated face was among these. A search of twice the effort from another seed, on 25 random pairs of this sort, ended over 0.1 eV lower for 8 of 129 structures and as much higher for 1 (by at most 1.2 eV, or 11% of that one's binding against free atoms). It found 6 forms that the first hadn't, and missed 3. With a denser mesh (and a metal one layer thicker) or a wider sheet, the binding per atom of 12 clusters of four against free atoms moved by at most 0.09 eV (2%). Heaped less flat moved by at most 0.11 eV (10% of its mean size), but for one case whose new search missed the lowest heap, by 2.0 eV.", "doubts": ["Some of these results are doubtful; see the notes after them."], "energies_eV": {"heaped less flat, for the whole cluster (positive if flat is lower)": {"r²SCAN+rVV10": -0.32, "RPBE": -0.5, "PBEsol": -0.22}, "binding per atom, against lone adatoms": {"r²SCAN+rVV10": 0.68, "RPBE": 0.55, "PBEsol": 0.75}, "binding of the last atom, against a lone adatom": {"r²SCAN+rVV10": 0.79, "RPBE": 0.58, "PBEsol": 0.82}, "energy per atom over the bulk metal": {"r²SCAN+rVV10": 0.58, "RPBE": 0.35, "PBEsol": 0.53}, "binding per atom, against free atoms": {"r²SCAN+rVV10": 5.53, "RPBE": 4.48, "PBEsol": 5.89}, "binding against two clusters, of 4 and 2 atoms": {"r²SCAN+rVV10": 1.42, "RPBE": 1.2, "PBEsol": 1.56}, "binding against two clusters, of 3 and 3 atoms": {"r²SCAN+rVV10": 1.26, "RPBE": 1.06, "PBEsol": 1.36}}, "agreement_on_the_sign": {"heaped less flat, for the whole cluster (positive if flat is lower)": "all 3 methods agree", "binding per atom, against lone adatoms": "all 3 methods agree"}, "structures_in_r²SCAN+rVV10": {"surface_cell_ang": [[11.02, 0.0], [0.0, 11.02]], "flat": {"shape": "planar", "raised_atoms": 0, "distances_between_neighbours_ang": [2.68, 2.68, 2.68, 2.68, 2.77, 2.77, 2.84], "each_atom's_nearest_in_the_slab_ang": ["C 1.97", "C 1.95", "C 1.95", "C 1.97", "C 1.95", "C 1.95"], "heights_over_the_clean_slab's_highest_atom_but_H_ang": [1.87, 1.84, 1.85, 1.87, 1.84, 1.84], "largest_move_of_a_slab_atom_but_H_ang": 0.09, "bader_charge_e": -1.83, "atoms'_Hirshfeld_moments_muB": [0.2, 0.1, 0.1, 0.2, 0.1, 0.1], "moment_of_the_cell_muB": 0.8, "work_function_eV": 4.48, "binding_within_the_cluster_lifted_off_and_frozen_eV": 16.06, "binding_of_that_frozen_cluster_to_the_slab_eV": 16.78, "distance_to_its_periodic_image_ang": 5.0, "atoms_from_its_middle_ang": ["Pt -0.80 -1.17 0.02", "Pt 3.02 -0.33 -0.01", "Pt 1.46 -2.62 -0.01", "Pt 0.80 1.17 0.02", "Pt -1.46 2.62 -0.01", "Pt -3.02 0.33 -0.01"], "nearest_slab_atoms_ang": ["C -3.43 0.42 -1.92", "C 3.43 -0.42 -1.92", "C -1.71 3.00 -1.91", "C 1.72 -3.00 -1.91", "C -0.87 -1.30 -1.94", "C 0.87 1.30 -1.94", "Ti -1.28 0.85 -1.97", "Ti 1.28 -0.85 -1.97", "Ti 3.01 1.77 -1.94", "Ti -3.01 -1.77 -1.94", "Ti -0.46 -3.45 -1.94", "Ti 0.46 3.45 -1.94", "Ti -3.87 2.59 -1.94", "Ti 3.88 -2.59 -1.94", "Ti -5.51 0.00 -1.92", "Ti -2.14 5.10 -1.95", "Ti 2.14 -5.10 -1.95"]}, "heaped": {"shape": "three-dimensional", "raised_atoms": 1, "distances_between_neighbours_ang": [2.63, 2.65, 2.67, 2.68, 2.68, 2.69, 2.76, 2.76, 2.79], "each_atom's_nearest_in_the_slab_ang": ["C 1.97", "C 1.97", "C 1.95", "C 1.94", "Ti 3.78", "C 1.95"], "heights_over_the_clean_slab's_highest_atom_but_H_ang": [1.88, 1.85, 1.83, 1.82, 3.66, 1.82], "largest_move_of_a_slab_atom_but_H_ang": 0.13, "bader_charge_e": -1.69, "atoms'_Hirshfeld_moments_muB": [0.0, 0.0, 0.0, 0.0, 0.0, 0.0], "moment_of_the_cell_muB": 0.0, "work_function_eV": 4.69, "binding_within_the_cluster_lifted_off_and_frozen_eV": 16.99, "binding_of_that_frozen_cluster_to_the_slab_eV": 16.17, "distance_to_its_periodic_image_ang": 4.9, "atoms_from_its_middle_ang": ["Pt 0.58 -1.23 -0.26", "Pt 2.02 1.01 -0.30", "Pt -0.20 2.65 -0.32", "Pt -0.82 -3.52 -0.32", "Pt 0.14 0.72 1.52", "Pt -1.72 0.35 -0.32"], "nearest_slab_atoms_ang": ["C -1.13 -3.95 -2.19", "C -0.26 2.92 -2.24", "C -2.00 0.31 -2.26", "C 2.35 1.19 -2.23", "C 0.63 -1.39 -2.23", "Ti -1.59 -1.80 -2.22", "Ti 1.10 -3.51 -2.22", "Ti 0.18 0.76 -2.26", "Ti 2.80 -0.98 -2.22", "Ti -2.43 2.48 -2.20", "Ti 1.92 3.36 -2.22", "Ti -0.67 4.99 -2.21", "Ti -4.09 -0.10 -2.23", "Ti 4.44 1.61 -2.23", "Ti -3.26 -4.36 -2.24"]}}, "lone_adatom": {"binding_against_the_free_atom_eV": {"r²SCAN+rVV10": 4.85, "RPBE": 3.93, "PBEsol": 5.13}, "in_r²SCAN+rVV10": {"each_atom's_nearest_in_the_slab_ang": ["C 1.91"], "heights_over_the_clean_slab's_highest_atom_but_H_ang": [1.81], "largest_move_of_a_slab_atom_but_H_ang": 0.09, "bader_charge_e": -0.41, "atoms'_Hirshfeld_moments_muB": [0.0], "moment_of_the_cell_muB": 0.0, "work_function_eV": 4.26}}, "free_atom's_unpaired_electrons": {"r²SCAN+rVV10": 2.0, "RPBE": 2.0, "PBEsol": 2.0}, "bulk_metal_cohesive_energy_eV": {"r²SCAN+rVV10": 6.11, "RPBE": 4.83, "PBEsol": 6.41}, "clean_slab_in_r²SCAN+rVV10": {"work_function_eV": 4.5}, "other_runs": "Those of the lone adatom, the clean slab and the other references are in this pair's record of two atoms, and each smaller cluster's in its own.", "notes_on_the_results": {"doubts": ["With 5 and 6 Pt a learned potential gave a lower structure that came too near its periodic image, such as an endless chain, so a larger cell may hold a lower and longer shape.", "The program questioned the state or energy of the free atom in PBEsol (fractionally_occupied_shell)."]}, "run_times": ["relaxations with a learned potential, and not DFT, 5 runs (110 atoms): 1 to 27 s each on one shared H100.", "search for a cluster's structures on the learned potential PET-MAD-S v1.6.0 (110 atoms): 332 s on 8 vCPUs (Intel Xeon).", "search for a cluster's structures on the learned potential PET-OMat-S v1.0.0 (110 atoms): 396 s on 8 vCPUs (AMD EPYC).", "r²SCAN+rVV10 points of a first look at a cluster, in the DFT code, 9 runs (110 atoms): 91 to 323 s each on 8 vCPUs (AMD EPYC, AMD EPYC 9755, Intel Xeon).", "r²SCAN+rVV10 points of a first look at a cluster (first steps chosen on PET-MAD-S v1.6.0, corrected to them), in the DFT code, 7 runs (110 atoms): 88 to 305 s each on 8 vCPUs (AMD EPYC, AMD EPYC 9755, Intel Xeon).", "r²SCAN+rVV10 points of a first look at a cluster (first steps chosen on PET-OMat-S v1.0.0, corrected to them), in the DFT code, 8 runs (110 atoms): 116 to 402 s each on 8 vCPUs (AMD EPYC, AMD EPYC 9755, Intel Xeon).", "r²SCAN+rVV10 points that relax a cluster, with the search for lower states (first steps chosen on PET-MAD-S v1.6.0, corrected to them), in the DFT code, 2 runs (110 atoms): 406 to 2,235 s each on 32 vCPUs (AMD EPYC, Intel Xeon).", "RPBE points that relax a cluster, with the search for lower states (first steps chosen on PET-MAD-S v1.6.0, corrected to them), in the DFT code, 2 runs (110 atoms): 191 to 271 s each on 32 vCPUs (AMD EPYC).", "PBEsol points that relax a cluster, with the search for lower states (first steps chosen on PET-MAD-S v1.6.0, corrected to them), in the DFT code, 2 runs (110 atoms): 183 to 297 s each on 32 vCPUs (AMD EPYC, Intel Xeon).", "r²SCAN+rVV10 single points of a cluster lifted off its slab, with the search for lower states, in the DFT code, 2 runs (6 atoms): 929 to 985 s each on 8 vCPUs (Intel Xeon)."]}